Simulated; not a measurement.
{"formula": "Cu3NiCr8Se16", "space_group": "R3m", "property": "magnetic ground state among collinear orders", "method": {"name": "r²SCAN", "program": "dft", "known_error": "On metals of V to Ni other than oxides and halides in our tests, it told rightly whether a magnet has a net moment or is an antiferromagnet in 82 of 96, made strong magnets' net moments 14% too large on average, and gave moments to 13 of 22 that have no magnetic order. Its competing phases and elements may have used any of our builds. Put on one zero, their energies agreed within 0.13 meV per atom in nine of ten, but about one magnetic run in fifty ended in another state."}, "notes": ["The moments are spins alone, and a site's is that within a sphere whose radius is about 0.4 of its atom's shortest bond.", "A label such as Cu1 counts that element's sites, in the structure's order.", "The polarisation is averaged over about 0.1 eV.", "Moments that are too large can reverse the polarisation's sign, as they do in iron.", "In our tests r²SCAN made most magnetic metals' net moments too large, a few by over half. A weak moment can be several times too large, and even a large one may not be real.", "Without a U, r²SCAN can turn an insulating sulfide or selenide with moments into a metal, as r²SCAN did GaV₄S₈ in our tests, though most such metals had no gap in HSE06 either."], "caution": "Some of these results are doubtful; see the notes after them.", "structure": {"cell": {"a": 7.325, "c": 35.946}, "sites": [["Cu", "3a", 0, 0, 0], ["Cu", "3a", 0, 0, 0.1252], ["Cu", "3a", 0, 0, 0.4999], ["Ni", "3a", 0, 0, 0.6251], ["Cr", "3a", 0, 0, 0.3129], ["Cr", "3a", 0, 0, 0.8126], ["Cr", "9b", 0.1658, 0.8342, 0.8959], ["Cr", "9b", 0.1662, 0.8338, 0.3957], ["Se", "3a", 0, 0, 0.1913], ["Se", "3a", 0, 0, 0.4339], ["Se", "3a", 0, 0, 0.6901], ["Se", "3a", 0, 0, 0.934], ["Se", "9b", 0.1571, 0.8429, 0.7695], ["Se", "9b", 0.1593, 0.8407, 0.27], ["Se", "9b", 0.1763, 0.8237, 0.0219], ["Se", "9b", 0.1763, 0.8237, 0.5222]], "relaxed_in": "r²SCAN", "starting_structure": "a guess, made by putting other elements into another crystal's structure, and relaxing or resizing it with learned potentials"}, "values": {"magnetic_order": "ferrimagnetic", "kind_of_order_is_decided_in_this_method": true, "net_moment_μB_per_formula_unit": 20.14, "magnetisation_T": 0.42, "site_moments_μB": {"Cu1": -0.13, "Cu2": -0.14, "Cu3": -0.14, "Ni": -1.16, "Cr1": 2.85, "Cr2": 2.87, "Cr3": 2.85, "Cr4": 2.86, "Se1": -0.14, "Se2": -0.16, "Se3": -0.17, "Se4": -0.14, "Se5": -0.14, "Se6": -0.17, "Se7": -0.14, "Se8": -0.15}, "spin_polarisation_at_fermi_level_percent": 49, "list_of_orders": [{"order": "the ground state's order (spins opposed in none of the Cr1–Cr4 pairs at 3.65 Å, none of the Cr2–Cr3 pairs at 3.66 Å, none of the Cr2–Cr4 pairs at 3.68 Å, none of the Cr1–Cr3 pairs at 3.68 Å and all of the Cr4–Ni pairs at 4.29 Å)", "energy_meV_per_magnetic_atom": 0}, {"order": "spins opposed in none of the Cr1–Cr4 pairs at 3.65 Å, none of the Cr2–Cr3 pairs at 3.66 Å, all of the Cr2–Cr4 pairs at 3.68 Å, none of the Cr1–Cr3 pairs at 3.68 Å and all of the Cr4–Ni pairs at 4.29 Å", "energy_meV_per_magnetic_atom": 16.4}, {"order": "spins opposed in none of the Cr1–Cr4 pairs at 3.65 Å, all of the Cr2–Cr3 pairs at 3.66 Å, none of the Cr2–Cr4 pairs at 3.68 Å, none of the Cr1–Cr3 pairs at 3.68 Å and all of the Cr4–Ni pairs at 4.29 Å", "energy_meV_per_magnetic_atom": 17.7}]}, "ground_state": {"method": "r²SCAN", "program": "dft", "energy_above_hull_meV_per_atom": 1}, "notes_on_the_results": {"notes": ["By their coarse meshes of k-points, the list's energies can be several meV off.", "Spins are parallel out to 3.68 Å, and opposed in all of the Cr4–Ni pairs at 4.29 Å and in all of the Cr1–Ni pairs at 4.30 Å.", "This is the lowest state found from 59 collinear starts. The list's distances and energies, per Ni or Cr atom, are from rougher runs with fewer k-points, on the structure relaxed from parallel spins. Some spins of a parallel start turned over by themselves, so there is no relaxed parallel state to compare with. The list leaves out further states, from +24 up."]}}